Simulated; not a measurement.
{"formula": "Cs3AuTe2", "space_group": "R-3c", "property": "effective masses", "method": {"name": "r²SCAN+rVV10 without spin–orbit coupling or phonons, as the bare bands' conductivity masses, averaged over each edge's carriers at 300 K", "program": "The DFT code and BoltzTraP2 26.3.1", "known_error": "In our tests against HSE06 with spin–orbit coupling, r²SCAN's mean masses were 8% off for the electrons of 12 semiconductors and 13% off for the holes of nine, which were mostly too light."}, "notes": ["A carrier's mass is the harmonic mean over directions.", "The distance to the next band is the least at one k-point, among the states within 0.1 eV of the edge.", "Spin–orbit coupling on its heavy atoms can change the masses markedly.", "Spin–orbit coupling splits a degenerate valence top, and can make the holes' density-of-states mass lighter.", "The remaining notes are on the crystal's structure and ground state.", "The gap in r²SCAN+rVV10 is typically 20 to 30% too narrow, by our tests.", "With spin–orbit coupling a gap in r²SCAN+rVV10 is usually too narrow, so it needn't be nearer the real one than the gap without."], "values": {"electron_mass_mₑ": 0.38, "electron_masses_by_direction_mₑ": {"in the ab plane": 0.61, "along c": 0.22}, "electron_density_of_states_mass_mₑ": 0.42, "effective_density_of_conduction_states_at_300_K_per_cm3": 6.7e+18, "conduction_bottom_at": "Γ", "distance_to_the_next_conduction_band_eV": 0.63, "hole_mass_mₑ": 2.7, "hole_masses_by_direction_mₑ": {"in the ab plane": 2.5, "along c": 3.0}, "hole_density_of_states_mass_mₑ": 3.8, "effective_density_of_valence_states_at_300_K_per_cm3": 1.9e+20, "valence_top_at": "Γ", "distance_to_the_next_valence_band_eV": 0.0}, "structure": {"cell": {"a": 10.362, "c": 19.61}, "sites": [["Cs", "18e", 0.2979, 0, 0.25], ["Au", "6b", 0, 0, 0], ["Te", "12c", 0, 0, 0.1325]], "relaxed_in": "r²SCAN+rVV10", "starting_structure": "a guess, made by putting other elements into another crystal's structure, and relaxing or resizing it with learned potentials"}, "ground_state": {"method": "r²SCAN+rVV10", "program": "dft", "energy_above_hull_meV_per_atom": 0, "magnetic_order": "none"}, "notes_on_the_results": {"notes": ["Two bands meet at the valence top, to within 5 meV."]}, "run_times": {"this_property": ["r²SCAN+rVV10 single point with band energies (12 atoms, 3×3×3 k-mesh, bands at 14 k-points): 14 s on 4 vCPUs (AMD EPYC).", "r²SCAN+rVV10 single point with band energies, 5 runs (12 atoms, 3×3×3 k-mesh): from 14 s (bands at 143 k-points) to 42 s (bands at 320 k-points) on 16 vCPUs (AMD EPYC), summing to 2.0 min.", "BoltzTraP2, band interpolation and Boltzmann transport (12 atoms, 5 bands, 324 irreducible k-points): 7 s on 4 vCPUs (AMD EPYC).", "Together these used 33 vCPU-minutes."]}}